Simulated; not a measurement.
{"formula": "Lu6RuO12", "space_group": "R-3", "property": "Bader charges", "method": {"name": "r²SCAN, with Bader's analysis of the density", "program": "our DFT code", "known_error": "In our tests on over 100 crystals, our DFT code's and VASP's mean charges of an element differed by 0.01 e in the median, and by about 0.3 e at most, in perchlorates, where our DFT code's match a calculation with all the electrons."}, "notes": ["Sites are numbered by element in the order of the structure's list, and are given only where an element's atoms differ by 0.05 e or more.", "A Bader charge is not an oxidation state: in a salt it's usually smaller, and in an alloy it also counts how the atoms share the space.", "Our own script averages the atoms' charges, and gives any maximum of the density on a bond between two like atoms of a non-metal or metalloid to those atoms.", "Electrons between the atoms, as in an electride, count as an atom's unless the density has a maximum there.", "The remaining notes are on the crystal's structure and ground state.", "Without a U, r²SCAN can turn an insulating oxide or halide with moments into a metal.", "r²SCAN can give a metal moments that are too large, or that the real one lacks, and can choose the wrong order."], "caution": "The crystal's structure or ground state is in some doubt; see the notes after the results.", "structure": {"cell": {"a": 9.555, "c": 9.088}, "sites": [["Lu", "18f", 0.0436, 0.2567, 0.6453], ["Ru", "3a", 0, 0, 0], ["O", "18f", 0.0326, 0.2217, 0.3992], ["O", "18f", 0.0392, 0.1895, 0.8875]], "relaxed_in": "r²SCAN", "starting_structure": "a guess, made by putting other elements into another crystal's structure, and relaxing or resizing it with learned potentials"}, "values": {"mean_charges_e": {"Lu": 2.22, "Ru": 2.23, "O": -1.29}, "charges_of_unlike_sites_e": {"O1": -1.39, "O2": -1.2}, "mean_basin_volumes_Å3": {"Lu": 11.7, "Ru": 9.8, "O": 13.3}}, "ground_state": {"method": "r²SCAN", "program": "our DFT code", "energy_above_hull_meV_per_atom": 3, "magnetic_order": "ferromagnetic"}, "notes_on_the_results": {"notes": ["The remaining notes are on the crystal's structure and ground state.", "The Ru ions lie on a symmetry axis and, by a rough count from the net moment, may have their d level partly filled. Uniform strains that split it led to no clearly lower state, but no run started from a Jahn–Teller distortion that alternates from ion to ion. So r²SCAN could have missed a gap that needs such a distortion, or an order of the orbitals or charges.", "The ground state's Fermi level lies about 0.1 eV below a gap of about 1.1 eV, with 1 hole between them for every 19 atoms.", "The ground state leaves out spin–orbit coupling, which is strong on Ru, and can change or remove the moments, and with them the order and any gap."]}, "run_times": {"this_property": ["Our DFT code, r²SCAN single point with Bader charges (19 atoms, 8×8×8 k-mesh, spin-polarised): 71 s on 16 vCPUs (AMD EPYC)."]}}